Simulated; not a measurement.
{"formula": "MgThSe3", "space_group": "Cmcm", "property": "band gap", "method": {"name": "HSE06, without phonons or spin–orbit coupling, but for the values that name the coupling", "program": "dft", "known_error": "In our tests on 150 semiconductors to which it gave 1 to 4 eV, HSE06 missed the measured gap by 0.3 eV on average, and was up to about 1 eV too narrow in ionic ones."}, "notes": ["HSE06's band edges were sought on its k-mesh, at points where the ground state's bands lie at or near their edges, and where its own levels pointed to a narrower gap. So a place that symmetry doesn't fix is usually taken from those bands, and is only rough.", "The change that spin–orbit coupling makes to the gap is from HSE06 made self-consistent with it.", "In our tests on 16 gaps under 4 eV, HSE06 with the coupling was 0.2 eV narrower than measured on average, and it can be 1 eV narrower in an ionic crystal.", "Coordinates of k are in the reciprocal axes of the conventional cell."], "structure": {"cell": {"a": 4.053, "b": 12.912, "c": 9.37}, "sites": [["Mg", "4a", 0, 0, 0], ["Th", "4c", 0, 0.2515, 0.25], ["Se", "4c", 0, 0.916, 0.25], ["Se", "8f", 0, 0.3554, 0.5598]], "relaxed_in": "r²SCAN", "starting_structure": "a guess, made by putting other elements into another crystal's structure, and relaxing or resizing it with learned potentials"}, "values": {"band_gap_eV": 1.51, "gap_type": "indirect", "valence_top_at": "Γ", "conduction_bottom_at": "zone-boundary point k = (0, 1, 0)", "least_direct_gap_eV": 1.87, "least_direct_gap_at": "near k = (0, 0.51, 0)", "band_gap_with_spin_orbit_eV": 1.43, "least_direct_gap_with_spin_orbit_eV": 1.8}, "ground_state": {"method": "r²SCAN", "program": "dft", "energy_above_hull_meV_per_atom": 10, "band_gap_eV": 1.2, "band_gap_with_spin_orbit_eV": 1.14, "magnetic_order": "none"}, "run_times": {"this_property": ["HSE06 single point with band energies, 2 runs (10 atoms): 8 s (24 k-points, bands at 1 k-point) and 34 s (81 k-points, bands at 3 k-points) on 16 vCPUs.", "HSE06+SOC single point with band energies (10 atoms, 24 k-points, bands at 1 k-point): 56 s on 16 vCPUs (AMD EPYC).", "Together these used 26 vCPU-minutes."]}}